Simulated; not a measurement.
{"property": "migration barrier, by several methods", "host": "GaSb", "host_structure": "zinc-blende", "defect": "interstitial Mn", "charge": 2, "unpaired_electrons": 5, "definition": "The highest point of the lowest path that was found on which the guest can travel without end in at least one direction, counted from the defect's lowest form (a form is a relaxed local minimum), at a fixed charge and spin. As for diffusion in equilibrium, the path needn't pass through that form, though a guest that starts there has to get out of it first. The guest may take a host atom's site while that atom stays beside it (within 3.3 Å for the lowest form, unless the path has a lower one, and about 4.7 Å on the way, or 0.3 Å more in the larger cell). It leaves out the energy to form the defect, and any trapping at others. That path is r²SCAN's, for travel in all three dimensions. A rough first look in r²SCAN tried the charges +2, +1 and 0, and set aside 0, for which it had no lowest form that held its carriers. This one was taken as the lowest of the rest over part of the gap. It needn't be the stable one at a given Fermi level.", "in_every_method": "The structures are r²SCAN's, in fixed supercells on the host's r²SCAN lattice, and the other methods' values are at those. A method shares the doubts of those that it builds on. There is no zero-point, thermal or spin–orbit term, and the two functionals have no added dispersion term. The number of unpaired electrons is held. A charged cell has a uniform background, and no correction, which would nearly cancel in a barrier.", "check_against_measurements": "The measured barriers were of guests and vacancies, mostly in silicon, all under 2.1 eV, and none of a halogen. RPA+ and CCSD(T) came no nearer than r²SCAN. The search can miss a lower form or path, which no later method would mend, and a measured barrier can include trapping or be along a harder direction.", "methods": [{"method": "r²SCAN", "program": "dft", "how": "Plane-wave PAW DFT, on the host's r²SCAN lattice, with the supercell fixed and all atoms free. Forms were relaxed from many starts and joined by climbing-image elastic bands, in r²SCAN at 420 eV, in 64 sites with 2×2×2 k-points. The search then went on from its low forms and hops in 128 sites with one mean-value k-point. In all it took 50 relaxations and 10 bands in r²SCAN. r²SCAN's barrier is from single points on the deciding structures, at 520 eV with 2×2×2 k-points. Those runs were made earlier, and aren't among the times below.", "known_error": "It missed 20 measured barriers in covalent semiconductors by 0.11 eV on average (at worst 0.75 too low).", "barrier_eV": 0.41}, {"method": "HSE06", "program": "dft", "how": "r²SCAN's value, plus the change from r²SCAN to HSE06 in self-consistent single points, in 64 sites at 520 eV with 2×2×2 k-points.", "known_error": "It missed 20 measured barriers in covalent semiconductors by 0.14 eV on average (at worst 0.76 too low).", "barrier_eV": 0.51}, {"method": "RPA+ on r²SCAN's orbitals", "program": "dft", "how": "r²SCAN's value, plus the change from r²SCAN to exact exchange with random-phase correlation and a local short-range correction, evaluated once on r²SCAN's orbitals. That is for the whole cell of 64 sites at 500 eV, without the cores' correlation, at the one k-point (½, ½, 0).", "known_error": "It missed 19 measured barriers in covalent semiconductors by 0.11 eV on average (at worst 0.78 too low). Another k-point moved its change by up to 0.24 eV in a test with a small gap, and by 0.03 or less in four others.", "barrier_eV": 0.45, "each_run_with_its_scf": ["100.0 minutes on 60 vCPUs, with 39 GiB", "55.2 minutes on 60 vCPUs, with 39 GiB"]}, {"method": "RPA+ on HSE06's orbitals", "program": "dft", "how": "HSE06's value, plus the change from HSE06 to exact exchange with random-phase correlation and a local short-range correction, evaluated once on HSE06's orbitals. That is for the whole cell of 64 sites at 500 eV, without the cores' correlation, at the one k-point (½, ½, 0).", "known_error": "It missed 20 measured barriers in covalent semiconductors by 0.11 eV on average (at worst 0.77 too low). Other k-points moved its change by up to 0.05 eV in five hops in Si and Ge.", "barrier_eV": 0.48, "each_run_with_its_scf": ["94.0 minutes on 60 vCPUs, with 57 GiB", "49.8 minutes on 60 vCPUs, with 56 GiB"]}, {"method": "CCSD(T) embedded in RPA+", "program": "dft", "how": "The value in RPA+ on HSE06's orbitals, plus the change when coupled cluster with singles, doubles and perturbative triples replaces it for a region around the defect, in the same cell and at the same k-point. It keeps about 8 to 11 virtual natural orbitals for each occupied one, with an MP2 correction for more. The rest of the crystal stays in RPA+.", "known_error": "It missed 20 measured barriers in covalent semiconductors by 0.11 eV on average (at worst 0.73 too low). A larger region or more virtual orbitals moved it by up to 0.03 eV in five simple closed-shell hops.", "why_null": "It wasn't run, since a region of whole shells, with all the nearest neighbours of the atoms that change, would have over about 33 occupied orbitals, the limit that was set for these machines' memory.", "barrier_eV": null}], "structures": {"about": "r²SCAN's places in the smaller cell, in Å, of the atoms near the change, at the minimum and then at the saddle, where like atoms are paired by nearness. The saddle needn't lie beside the minimum, so the arrows needn't show a single hop, and an atom's periodic image may be nearer to the guest than the place that is shown.", "unit_cell_ang": [[6.132, 0.0, 0.0], [0.0, 6.132, 0.0], [0.0, 0.0, 6.132]], "supercell_ang": [[0.0, 0.0, 12.265], [12.265, 0.0, 0.0], [0.0, 12.265, 0.0]], "atoms": ["Mn 0.00 0.00 0.00 → -0.86 0.86 -0.86", "Sb 0.00 3.08 0.01 → 0.05 3.20 0.05", "Sb -3.08 -0.01 0.00 → -3.21 -0.05 0.05", "Sb 0.01 -0.01 -3.08 → 0.05 -0.05 -3.20", "Ga -1.59 1.59 1.60 → -1.57 1.56 1.64", "Ga -1.59 -1.61 -1.59 → -1.57 -1.65 -1.57", "Ga 1.60 1.59 -1.59 → 1.64 1.57 -1.57", "Ga 1.60 -1.60 1.59 → 1.54 -1.54 1.54", "Sb 0.00 -0.01 3.09 → 0.01 -0.01 3.07", "Sb 3.09 -0.01 0.00 → 3.07 -0.01 0.01", "Sb 0.01 -3.10 0.00 → 0.01 -3.08 0.01"]}, "run_times": ["r²SCAN single point, in the DFT code, 2 runs (65 atoms): 75 to 81 s each on 16 vCPUs (AMD EPYC).", "HSE06 single point, in the DFT code, 2 runs (65 atoms): 558 to 568 s each on 16 vCPUs (AMD EPYC).", "RPA+ single point on r²SCAN's orbitals, in the DFT code, 2 runs (65 atoms): 3,313 to 6,003 s each on 60 vCPUs (Intel Xeon).", "RPA+ single point on HSE06's orbitals, in the DFT code, 2 runs (65 atoms): 2,991 to 5,643 s each on 60 vCPUs (AMD EPYC, Intel Xeon)."]}